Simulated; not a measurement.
{"film": "amorphous In–Ga–Zn oxide (In:Ga:Zn = 3:1:1)", "defect": "one F in place of an O", "series": "F atoms in place of O in amorphous In–Ga–Zn oxide (In:Ga:Zn = 3:1:1), from site to site", "method": "Plane-wave PAW DFT in our DFT code, at the one k-point (¼, ¼, ¼) and at the film's own fixed lattice. r²SCAN found the structures, with the middle of a smooth cutoff at 330 eV in the searches and then at 540 eV. HSE06, DD-PBE0 and HISS are single points at those structures, at 510 eV. DD-PBE0 has 1/ε∞ = 0.26 of exact exchange, by the film's calculated ε∞, and HISS is a double range-separated hybrid. An even number of electrons was relaxed without spin, and then tested for a lower magnetic state in r²SCAN, but not in the hybrids. \"HSE06, relaxed\" is no single point, but has each structure converged again in HSE06. At each charge DFT relaxed starting structures about the site. Where a first round of those gave a form of the wanted sort, with an even number of electrons, a learned potential proposed more. The lowest form of that sort was taken, which needn't be the lowest in the cell. Where hops were searched, it then settled, step by step, into any lower minimum that it reaches with its charge kept, either over less than 0.2 eV or, if that minimum is no hop away, by a way no higher than its lowest hop. The film wasn't annealed about it. At +1 it's the ion F⁻ at the chosen O's site, or within 2.5 Å of it. At −1, r²SCAN searched for a form that traps two further electrons on metals, of which one lies within 4.2 Å of that site or of the ion. Where there is none, or the level (+1/−1) lies over the conduction edge, it's a shallow donor as far as this search shows, and any such trap is at most metastable. Its starts had the ion at or beside its site, so that form and level are for an ion that has had no time to diffuse away. Parting into a neutral vacancy and a distant ion is often lower, and is estimated apart, where both were calculated. That adds the vacancy's formation energy to that of the added ion that is its cell's lowest in r²SCAN, with no interaction or barrier. Charge 0 wasn't searched, since all three traps of one electron that we tested gave it to the band in a larger cell. A hop moves the defect by over 1.5 Å, or changes which anions are bonded to each other. It keeps its charge all the way, and in r²SCAN has a barrier back of at least 0.15 eV. Ways on which the charge leaves for a band weren't aimed at, and don't count. A move of under 2.5 Å counts only if the ion both loses a metal and gains one. Changing places with an O was hardly searched. A hop may only cross the void that it's in, and leaving that can take several times as much, so the lowest doesn't show how mobile it is. Its hops were aimed at places between the film's atoms. Most leave its own site vacant, though an O may move in. Those by way of a second vacancy, which may be far lower, weren't searched. A hop's barrier is r²SCAN's highest saddle over the start, with no zero-point energy or correction for images. Where it has several, those within 0.1 eV of that one were tested too, and some lower ones, as where its prefactor is large. Its rate adds the waiting time over any of them that lengthens the wait by a quarter or more in some method. An untested one may still be the slowest. A rate is along that one way, and counts no time in any minimum but the start. A hop's end may fall further. A single hop may be undone, so these aren't the activation energies of diffusion. Climbing-image nudged elastic bands (NEBs) ran towards the likeliest neighbouring minima. A saddle was sought at each hump, and any that converged was relaxed down both sides, until saddles, or NEBs with no hump, joined the two ends, or a few rounds had run. The lowest hops found are given, with each sort of end in turn. Rates are from harmonic transition-state theory with quantum modes and no thermal expansion, times Skodje and Truhlar's tunnelling factor for a parabolic barrier. A prefactor is one saddle's rate divided by exp(−barrier/kT), so it includes the zero-point energy, which the barrier leaves out. Every method's rate has r²SCAN's prefactor, in which any other mode within 15 cm⁻¹ of zero counts as 15. The modes are the whole cell's, at the lower cutoff. Structures and charges are r²SCAN's. A way that was still unjoined after a few rounds of NEBs was dropped, unless those put it under every joined hop, in which case more were run. In, Ga and Zn count as bonded to O, F or N within 2.65, 2.35 and 2.5 Å, and to Cl within 0.35 more. Two anions are bonded within 2.1 Å, or 2.3 with Cl. A metal's count of O leaves out an added O₂. Its bond to O is broken or made if it passes that length by 0.15 Å on both sides.", "film's_making": "The film is modelled by 8 cubic, periodic and stoichiometric cells of 168 atoms, with no surface and no hydrogen of their own. A learned potential cooled each from a melt, at 10 K/ps from 1,900 to 700 K, at no pressure. r²SCAN relaxed the cells to zero pressure, though a cube keeps a shear stress of about 1 GPa, and aged them: it put a vacancy (neutral, and +2) or a proton at each O, or a hydride beside each metal atom, relaxed, undid that and relaxed again, and kept any form that was over 0.04 eV lower with no O–O or metal–metal bond. A wider search can still find lower ones. A sputtered or ALD film isn't made so, and its structure may differ.", "known_errors": "At 14 sites of seven such defects in two compositions, r²SCAN's search was repeated with about twice the starts and paths. Two, of F and Cl in an O's place, found lower starts and hadn't ended. Of the others' 14 lowest barriers, eight stayed within 0.05 eV, and six fell, by 3 to 23%, so a lower hop is often missed. Converged again in cells four times as large, in r²SCAN at the lower cutoff, 13 barriers moved by 0.06 eV (root mean square; 4% of their mean), and one of them by about 20%. Another, which moves 26 atoms, didn't converge there. At the same structures, 94 r²SCAN barriers, none of them O₂'s, differed in VASP by 0.05 eV (root mean square; 4% of their mean), and the oxide ion's by 9%. Against the RPA at the same structures, 131 barriers of F, Cl, N₂ and the oxide ion differed by 8% in r²SCAN, 4% in HSE06, 5% in DD-PBE0 and 14% in HISS (root mean squares, over their mean of 1.3 eV). These defects' prefactors weren't tested, and nor was the harmonic approximation.", "lab_check": "We know of no measured barrier or rate that is surely this defect's, so these values are unchecked.", "cell": {"atoms": "In42 Ga14 Zn14 O98", "side_Å": 13.01, "film's_density_g/cm³": 6.27}, "site": "cell 1, site 124 (In3), an O that was chosen at random, apart from its cell's others", "charges": [{"charge": "+1", "start": {"it_is": "a fluoride ion", "its_anions": [{"atom": "F", "its_metals_(and_how_many_O_each_has)": "In at 2.09 Å (4 O), In at 2.18 Å (5 O)", "Bader_charge_e": -0.79}]}, "search": "36 relaxations at neighbouring places, 21 NEBs and 22 saddles, some of which may be the same", "hops": [{"hop": "F moves to another place", "its_move_Å": 3.34, "its_metals": {"kept": "none", "lost": "In2", "gained": "InZn2"}, "from_its_site_at_the_start_and_the_end_Å": [1.3, 3.9], "an_O_ends_within_1_Å_of_where_it_was": false, "saddles_on_the_way": 1, "film's_change": {"furthest_move": "F by 3.34 Å", "move_over_0.5_Å": "1 F"}, "saddle": {"its_unstable_mode_moves_most": "F", "its_anions": [{"atom": "F", "its_metals_(and_how_many_O_each_has)": "Zn at 2.04 Å (3 O), In at 2.60 Å (4 O), In at 2.65 Å (4 O)", "Bader_charge_e": -0.81}], "atoms_within_3.5_Å_of_the_moving_F_xyz": "F 0.00 0.00 0.00; Zn -0.54 1.96 0.12; In -2.17 -0.34 -1.39; In -0.29 -2.59 -0.46; O -1.65 1.60 -1.43; O -0.58 -1.50 -2.21; O -2.14 -1.74 0.19; O -0.29 -0.83 2.75; O 2.70 1.35 0.71; Zn -1.10 0.90 2.81; Zn 2.35 1.92 -1.07; O 0.81 3.15 -0.69; O -1.10 2.60 1.86; O 2.33 0.63 -2.53", "imaginary_wavenumber_cm⁻¹": 48}, "end": {"it_is": "a fluoride ion", "its_anions": [{"atom": "F", "its_metals_(and_how_many_O_each_has)": "Zn at 1.99 Å (3 O), Zn at 2.15 Å (4 O), In at 2.36 Å (4 O)", "Bader_charge_e": -0.8}]}, "end_over_the_start_eV": {"r²SCAN": 1.31, "HSE06": 1.28, "DD-PBE0": 1.29, "HISS": 1.31, "HSE06, relaxed": 1.28}, "barrier_eV": {"r²SCAN": 1.46, "HSE06": 1.47, "DD-PBE0": 1.48, "HISS": 1.59, "HSE06, relaxed": 1.47}, "barrier's_range_across_methods": {"eV": 0.13, "percent_of_their_mean": 8}, "zero-point_change_eV": -0.05, "rates": {"100 °C": {"prefactor_THz": 190.0, "log10_of_the_rate_per_second": {"r²SCAN": -5.4, "HSE06": -5.5, "DD-PBE0": -5.7, "HISS": -7.1, "HSE06, relaxed": -5.6}, "range_in_decades": 1.7}, "250 °C": {"prefactor_THz": 180.0, "log10_of_the_rate_per_second": {"r²SCAN": 0.2, "HSE06": 0.1, "DD-PBE0": 0.0, "HISS": -1.0, "HSE06, relaxed": 0.1}, "range_in_decades": 1.2}, "400 °C": {"prefactor_THz": 170.0, "log10_of_the_rate_per_second": {"r²SCAN": 3.3, "HSE06": 3.3, "DD-PBE0": 3.1, "HISS": 2.4, "HSE06, relaxed": 3.2}, "range_in_decades": 0.9}}}], "barriers_of_the_other_hops_that_were_found,_in_r²SCAN_at_the_lower_cutoff_eV": [2.08, 2.41, 2.47, 2.7], "notes": ["While its hops were searched, it settled 0.49 eV under the first search's lowest form, in r²SCAN, and they start from there."]}], "note_on_the_runs": "A run of rough relaxations has up to four, with the time of all and the steps of the longest.", "run_times": ["rough r²SCAN relaxations of a search, in our DFT code, 10 runs (168 atoms): 337 to 3,300 s each on 4 vCPUs (AMD EPYC, AMD EPYC 9755, Intel Xeon).", "rough r²SCAN bands, with their saddles and descents, in our DFT code, 21 runs (168 atoms): 249 to 5,053 s each on 4 vCPUs (AMD EPYC, AMD EPYC 9755, Intel Xeon).", "r²SCAN saddle search and single point, in our DFT code (168 atoms): 443 s on 8 vCPUs (Intel Xeon).", "single points in HSE06, DD-PBE0, HISS, with the search for lower states, in our DFT code, 2 runs (168 atoms): 41 to 44 s each on one H100.", "HSE06 saddle search and single point, in our DFT code (168 atoms): 34 s on one H100.", "r²SCAN relaxation and single point, in our DFT code (168 atoms): 360 s on 8 vCPUs (Intel Xeon).", "HSE06 relaxation and single point, in our DFT code (168 atoms): 23 s on one H100.", "the whole cell's rough r²SCAN force constants, by finite differences, in our DFT code, 2 runs (168 atoms): 205 to 232 s each on one H100."]}